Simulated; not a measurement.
{"material": "Fm-3m Pb(110) on Ia-3 Y₂O₃(110)", "family": "metals on semiconductors and insulators", "design": {"substrate": "Y2O3", "film": "Pb", "fit": 1}, "method": "One abrupt interface between two stoichiometric slabs in vacuum, at 0 K, with the film strained to the substrate. Indices are on the axes of each space group's standard setting. Each crystal was relaxed beforehand in r²SCAN+rVV10 in VASP. The learned potential PET-MAD ranked its faces and endings, and with D3 chose the arrangement, and but for magnetic metals and some other magnets set the film's thinning and inner displacements and each slab's far face, which DFT holds as they are. r²SCAN+rVV10 in our DFT code (PAW, 480 eV, dipole correction) relaxed up to 6 Å on each side of the interface, and the same atoms of each slab alone, for up to three pairs of endings. The values are those of the pair with the highest work of separation less the cost of its two cuts, which is the potential's less what the bare slabs gain in DFT. Band edges are those of the unstrained bulk crystals in HSE06, plus any spin–orbit shift from r²SCAN in VASP, lined up by the atoms' potentials in each slab's middle, and followed to the interface along any field there.", "check_against_measurements": {"summary": "The barriers were compared with published measurements on 249 pairs, whatever face was measured and with a pair's two barriers related by its measured gap, and were 0.45 eV off for electrons and 0.53 for holes (root mean square), with the largest misses on wide gaps. Their differences between two substrates under one metal beat predicting none, though for electrons only narrowly without the gaps of over 5 eV, but those between two metals on one substrate didn't: they were 0.44 eV off against 0.38, though 70% of those measured at 0.2 eV or more had the right sign. The works were compared with those of 62 pairs, mostly from liquid drops on ceramics or glass and then raised by 28% (the median by which the solid metals' calculated surface energies exceed their liquids' measured surface tensions), and were 0.76 J/m² too high on average, most of all on nitrides, SiC and diamond, and their differences were worse than predicting none (1.04 against 0.54 J/m²). The dipole is unchecked. Where two metals' barriers were calculated to differ by 0.65 eV or more, the measured difference was typically a third of that, so a ranking of metals is the calculation's, and may not hold in real contacts. The 25 electron barriers that were calculated at 0.6 eV or less, with 1.5 eV or more for holes, were 0.5 eV too low on average. About a fifth of the library was added after this comparison: most of its magnets, ordered alloys and semimetals, every crystal of over 24 atoms, and those with Pr, Nd or a noble gas. Eleven electron barriers with those metals, seven of them Cr's, were then 0.77 eV off, or 0.43 without Cr on BN, which was 2.2 eV too low. Three more were stopped unfinished.", "properties": {"electron barrier": {"bar": "missed, with an error in a change of substrate of 0.63 eV, against a bar of 0.40 and 1.31 for predicting no change", "least_change_taken_as_resolved": "0.65 eV"}, "hole barrier": {"bar": "missed, with an error in a change of substrate of 0.80 eV, against a bar of 0.40 and 1.71 for predicting no change", "least_change_taken_as_resolved": "0.8 eV"}}, "failed": {"a barrier's change between two metals on one substrate": "an error of 0.44 eV, against a bar of 0.40 and 0.38 for predicting no change", "work of separation": "an error in a change of 1.04 J/m², against a bar of 0.45 and 0.54 for predicting no change"}}, "known_limit": "Against measurements of liquid metals on crystals with a gap, this method's works of separation did worse than predicting no change. They are those of ideal, clean faces, and can be many times the measured ones, above all on diamond, SiC and nitrides.", "warnings": ["Only those faces of Y₂O₃ that have small cells were tried, so it may have one of lower energy.", "Nothing tests how far the two crystals would react in time, or whether this interface could be grown. Other faces, endings or oxygen contents can give very different values."], "caution": "Some of these results are doubtful; see the notes after them.", "substrate": {"formula": "Y2O3", "space_group": "Ia-3", "lattice_lengths_A": [10.585, 10.585, 10.585], "face": "(110)", "cells_in_the_ending": 1, "outer_planes_before_relaxing": "YO₃, Y₃O₂ at 0.4 Å, O at 0.6 Å, Y₃O₃ at 2.1 Å", "on_the_relaxed_bare_face": "each element's outermost atom lies at a depth of 0.0 Å for O and 0.2 Å for Y", "hse06_gap_eV": 5.68, "r2scan_rvv10_gap_without_spin_orbit_coupling_eV": 4.61, "spin_orbit_coupling_included": true, "bare_ionisation_energy_eV": 6.1, "bare_electron_affinity_eV": 0.42}, "film": {"formula": "Pb", "space_group": "Fm-3m", "lattice_lengths_A": [4.963, 4.963, 4.963], "face": "(110)", "cells_in_the_ending": 1, "outer_planes_before_relaxing": "Pb, Pb at 1.8 Å", "note": "The lattice lengths are the unstrained crystal's, and the bare levels the strained film's.", "bare_work_function_eV": 3.83}, "fit": "9 cells of Pb(110) on 2 of Y₂O₃(110), with [1-1-4] along [001], in 158.5 Å² and 263 atoms; the film is strained by +0.5% and +0.5% in the plane and −0.6% along its normal", "values": {"electron_barrier_eV": 1.85, "hole_barrier_eV": 3.83, "work_of_separation_J_per_m2": 0.65, "shortest_distance_across_A": 2.33, "interface_dipole_eV": 1.56}, "standard_errors": {"work_of_separation_J_per_m2": 0.01, "electron_barrier_eV": 0.1, "hole_barrier_eV": 0.1, "interface_dipole_eV": 0.01, "shortest_distance_across_A": 0.04}, "definitions": {"electron_barrier_eV": "The substrate's conduction edge less the Fermi level.", "hole_barrier_eV": "The Fermi level less the substrate's valence edge.", "work_of_separation_J_per_m2": "The energy to part the interface into two relaxed slabs, with the film still strained.", "shortest_distance_across_A": "The shortest distance between an atom of the substrate and one of the film.", "interface_dipole_eV": "How far joining raises the film's levels against the substrate's, from where a common vacuum level puts them.", "standard_errors": "Rough allowances for tied endings, a field in a slab, charge in r²SCAN's bands or a semimetal's gap on the k-mesh. They aren't statistical, and leave out the method's own error."}, "search": ["the learned potential PET-MAD, with D3's dispersion, relaxed 32 placings of 2 pairs of endings, and has a work of separation of 0.73 J/m² for this one", "Y₂O₃ ends, before relaxing and in one cell of its face, in YO₃, Y₃O₂ at 0.4 Å, O at 0.6 Å, Y₃O₃ at 2.1 Å"], "other_endings": ["in the same DFT with Y₂O₃ ending in Y₃O₃, YO₃ at 0.4 Å, YO₃ at 1.9 Å, Y₃O₂ at 2.2 Å, which ranks 0.02 J/m² behind: electron barrier 2.05 eV, hole barrier 3.63 eV, dipole +1.53 eV and work of separation 0.63 J/m², with a bare ionisation energy of 5.93 eV for Y₂O₃ and Pb–O nearest across (its joined cell's furthest atom, of Pb, moved 1.77 Å; less sure, for a rearranged joined cell)", "another pair of endings ties with the first, in this ranking or in the potential's alone, so its values could have come first"], "bonding": "shortest distance across 2.33 Å (Pb–O, the film's atom first); contacts within 1.17 times their covalent radii and 0.7 Å of both atoms' shortest: Pb–O 3.2 per nm² at 2.33–2.46 Å, Pb–Y 3.8 per nm² at 3.23–3.92 Å", "structure": {"cell_A": [[6.111, 8.643, 0.0], [-12.223, 8.643, 0.0], [0.0, 0.0, 43.2]], "symbols": "Y O O O Y Y O O O Y O Y O O Y Y O O Y O Y O O O Y Y O O O Y O Y O O Y Y O O Y O Y O O O Y Y O O O Y O Y O O Y Y O O Y O Y O O O Y Y O O O Y O Y O O Y Y O O Y O Y O O O Y Y O O O Y O Y O O Y Y O O Y O Y O O O Y Y O O O Y O Y O O Y Y O O Y O Y O O O Y Y O O O Y O Y O O Y Y O O Y O Y O O O Y Y O O O Y O Y O O Y Y O O Y O Y O O O Y Y O O O Y O Y O O Y Y O O Y O Y O O O Y Y O O O Y O Y O O Y Y O O Y O Pb Pb Pb Pb Pb Pb Pb Pb Pb Pb Pb Pb Pb Pb Pb Pb Pb Pb Pb Pb Pb Pb Pb Pb Pb Pb Pb Pb Pb Pb Pb Pb Pb Pb Pb Pb Pb Pb Pb Pb Pb Pb Pb Pb Pb Pb Pb Pb Pb Pb Pb Pb Pb Pb Pb Pb Pb Pb Pb Pb Pb Pb Pb", "substrate_atoms": 200, "positions_from_the_learned_potential_A": [[1.74, 5.12, 6.83], [5.42, 8.01, 6.8], [-7.07, 9.47, 6.79], [-8.3, 13.78, 6.87], [-7.84, 11.57, 7.03], [-1.75, 7.26, 7.05], [-5.73, 11.91, 7.18], [2.05, 3.07, 7.12], [-0.43, 5.52, 7.0], [-4.92, 9.83, 7.21], [-0.76, 8.55, 8.41], [4.39, 6.61, 8.41], [2.04, 6.4, 8.54], [-0.49, 2.27, 8.7], [-1.5, 4.28, 8.66], [-7.67, 8.62, 8.73], [-5.62, 14.97, 8.82], [-8.2, 10.82, 9.06], [-10.54, 10.66, 9.02], [-5.43, 8.74, 9.07], [-1.33, 7.4, 10.43], [-5.63, 11.89, 10.48], [-8.16, 14.25, 10.46], [-0.47, 5.26, 10.56], [1.73, 5.68, 10.66], [-4.4, 10.01, 10.64], [2.05, 3.47, 10.73], [0.84, 7.84, 10.8], [-11.37, 9.43, 10.81], [-7.83, 12.04, 10.88], [3.92, 8.64, 12.19], [-4.78, 13.1, 12.27], [-2.33, 6.71, 12.27], [-8.44, 10.48, 12.43], [-7.64, 15.12, 12.51], [1.53, 2.16, 12.51], [-0.73, 2.48, 12.59], [2.33, 6.25, 12.75], [1.73, 8.5, 12.75], [-6.97, 12.97, 12.83], [-4.38, 9.58, 14.14], [2.19, 3.52, 14.22], [-0.86, 5.12, 14.22], [-11.23, 9.5, 14.3], [-1.73, 7.28, 14.38], [-7.84, 11.6, 14.38], [0.47, 7.7, 14.46], [5.12, 7.38, 14.54], [-6.58, 9.72, 14.54], [1.33, 5.54, 14.62], [-6.84, 12.87, 15.93], [1.33, 2.3, 16.01], [-4.05, 10.76, 16.01], [2.58, 6.62, 16.17], [-7.64, 8.64, 16.25], [-1.53, 4.32, 16.25], [-8.69, 10.66, 16.33], [-2.06, 6.52, 16.49], [-7.44, 14.98, 16.49], [0.73, 4.41, 16.57], [-7.44, 11.74, 17.88], [0.47, 7.56, 17.96], [-11.23, 9.91, 17.97], [-6.58, 9.58, 18.04], [-4.38, 10.0, 18.12], [1.73, 5.68, 18.12], [5.12, 7.79, 18.2], [-5.25, 12.16, 18.28], [-8.31, 13.77, 18.29], [-1.73, 7.7, 18.37], [0.85, 4.31, 19.68], [-7.84, 8.78, 19.75], [-8.44, 11.03, 19.77], [-5.38, 14.81, 19.95], [-10.7, 10.79, 19.99], [-7.63, 15.13, 19.97], [2.34, 6.81, 20.07], [-3.78, 10.57, 20.25], [-1.32, 4.18, 20.2], [-10.03, 8.64, 20.34], [1.74, 5.29, 21.62], [5.24, 7.82, 21.77], [-6.97, 9.45, 21.75], [-8.16, 13.82, 21.76], [-7.82, 11.63, 21.85], [-1.73, 7.31, 21.88], [-5.59, 12.03, 22.01], [2.09, 3.06, 22.02], [-0.48, 5.42, 22.03], [-4.76, 9.86, 22.14], [-0.76, 8.69, 23.36], [4.33, 6.64, 23.44], [2.09, 6.57, 23.34], [-0.39, 2.41, 23.55], [-4.52, 12.96, 23.68], [-7.66, 8.68, 23.7], [-5.74, 14.78, 23.81], [-8.2, 10.88, 23.92], [-10.49, 10.66, 23.88], [-5.4, 8.73, 24.04], [-1.32, 13.77, 6.83], [-3.74, 8.01, 6.8], [2.1, 9.47, 6.79], [-5.24, 5.14, 6.87], [1.32, 11.57, 7.03], [-4.81, 15.91, 7.05], [-2.68, 3.27, 7.18], [-1.01, 11.71, 7.12], [-3.49, 14.17, 7.0], [4.25, 9.83, 7.21], [-9.92, 8.55, 8.41], [-4.77, 6.61, 8.41], [-7.13, 6.4, 8.54], [-3.55, 10.91, 8.7], [-4.55, 12.93, 8.66], [1.5, 8.62, 8.73], [-2.56, 6.33, 8.82], [0.96, 10.82, 9.06], [-1.37, 10.66, 9.02], [3.74, 8.74, 9.07], [-4.38, 16.05, 10.43], [-2.57, 3.25, 10.48], [-5.1, 5.61, 10.46], [-3.53, 13.9, 10.56], [-7.44, 5.68, 10.66], [-1.35, 1.37, 10.64], [-1.0, 12.11, 10.73], [-8.33, 7.84, 10.8], [-2.21, 9.43, 10.81], [-4.77, 3.39, 10.88], [-5.25, 8.64, 12.19], [-1.73, 4.46, 12.27], [-5.38, 15.36, 12.27], [0.73, 10.48, 12.43], [-4.58, 6.48, 12.51], [-1.53, 10.8, 12.51], [-3.78, 11.13, 12.59], [-6.84, 6.25, 12.75], [-7.44, 8.5, 12.75], [-3.92, 4.33, 12.83], [-1.33, 0.94, 14.14], [-0.86, 12.16, 14.22], [-3.92, 13.77, 14.22], [-2.06, 9.5, 14.3], [-4.78, 15.92, 14.38], [1.33, 11.6, 14.38], [-8.69, 7.7, 14.46], [-4.05, 7.38, 14.54], [2.58, 9.72, 14.54], [-7.84, 5.54, 14.62], [-3.78, 4.23, 15.93], [-1.73, 10.94, 16.01], [-0.99, 2.12, 16.01], [-6.58, 6.62, 16.17], [1.53, 8.64, 16.25], [-4.58, 12.96, 16.25], [0.47, 10.66, 16.33], [-5.12, 15.17, 16.49], [-4.38, 6.34, 16.49], [-2.33, 13.05, 16.57], [-4.38, 3.1, 17.88], [-8.69, 7.56, 17.96], [-2.06, 9.91, 17.97], [2.58, 9.58, 18.04], [-1.33, 1.36, 18.12], [-7.44, 5.68, 18.12], [-4.05, 7.79, 18.2], [-2.19, 3.52, 18.28], [-5.25, 5.13, 18.29], [-4.78, 16.35, 18.37], [-2.22, 12.97, 19.69], [1.34, 8.79, 19.75], [0.73, 11.05, 19.77], [-2.33, 6.17, 19.93], [-1.52, 10.8, 19.97], [-4.58, 6.48, 19.97], [-6.83, 6.81, 20.07], [-0.74, 1.92, 20.25], [-4.39, 12.83, 20.22], [-0.86, 8.66, 20.32], [-7.44, 5.29, 21.61], [-3.94, 7.82, 21.73], [2.19, 9.48, 21.74], [-5.12, 5.19, 21.78], [1.35, 11.63, 21.86], [-4.78, 15.94, 21.94], [-2.56, 3.42, 21.99], [-1.0, 11.71, 22.02], [-3.54, 14.03, 22.08], [-1.68, 1.24, 22.18], [-9.91, 8.64, 23.41], [-4.8, 6.66, 23.46], [-7.09, 6.59, 23.35], [-3.5, 10.94, 23.69], [-1.46, 4.34, 23.61], [1.52, 8.64, 23.69], [-2.61, 6.28, 23.78], [0.96, 10.88, 23.95], [-1.3, 10.73, 23.9], [3.74, 8.73, 24.01], [-5.53, 15.69, 36.41], [-9.25, 8.96, 34.95], [-5.52, 15.69, 33.12], [-9.25, 8.97, 31.4], [-5.49, 15.79, 29.55], [-8.91, 9.3, 27.62], [-4.98, 15.8, 25.93], [-8.24, 6.09, 36.41], [-5.86, 8.0, 34.95], [-8.23, 6.09, 33.12], [-5.85, 8.01, 31.4], [-8.39, 6.12, 29.42], [-6.32, 7.4, 27.3], [-1.75, 14.07, 25.47], [-6.88, 10.89, 36.41], [-4.5, 12.8, 34.95], [-6.88, 10.89, 33.12], [-4.5, 12.81, 31.4], [-6.72, 10.94, 29.48], [-4.43, 12.92, 27.63], [-7.26, 11.56, 25.98], [-4.85, 5.12, 36.41], [-2.46, 7.04, 34.95], [-4.84, 5.13, 33.12], [-2.46, 7.05, 31.4], [-5.3, 4.83, 29.34], [-3.2, 6.92, 28.23], [-4.92, 3.92, 25.65], [-3.49, 9.93, 36.41], [-1.1, 11.84, 34.95], [-3.48, 9.93, 33.12], [-1.1, 11.85, 31.4], [-3.51, 9.95, 29.64], [-1.22, 11.31, 27.52], [-4.31, 9.77, 25.82], [-1.45, 4.16, 36.41], [0.93, 6.08, 34.95], [-1.44, 4.17, 33.12], [0.94, 6.09, 31.4], [-1.42, 4.18, 29.81], [1.23, 7.19, 27.0], [-1.58, 4.44, 26.8], [-0.09, 8.97, 36.41], [2.29, 10.88, 34.95], [-0.09, 8.97, 33.12], [2.29, 10.89, 31.4], [-0.18, 8.76, 29.44], [2.27, 10.77, 28.0], [-1.66, 7.66, 25.54], [1.94, 3.2, 36.41], [-7.89, 13.76, 34.95], [1.95, 3.21, 33.12], [-7.89, 13.77, 31.4], [2.27, 3.45, 29.52], [-7.76, 14.3, 27.57], [1.69, 4.15, 26.43], [3.3, 8.01, 36.41], [-0.42, 1.28, 34.95], [3.31, 8.01, 33.12], [-0.42, 1.28, 31.4], [3.24, 7.91, 29.73], [0.15, 1.65, 27.97], [4.13, 8.67, 26.28]], "relaxed_positions_A": [[1.74, 5.12, 6.83], [5.42, 8.01, 6.8], [-7.07, 9.47, 6.79], [-8.3, 13.78, 6.87], [-7.84, 11.57, 7.03], [-1.75, 7.26, 7.05], [-5.73, 11.91, 7.18], [2.05, 3.07, 7.12], [-0.43, 5.52, 7.0], [-4.92, 9.83, 7.21], [-0.76, 8.55, 8.41], [4.39, 6.61, 8.41], [2.04, 6.4, 8.54], [-0.49, 2.27, 8.7], [-1.5, 4.28, 8.66], [-7.67, 8.62, 8.73], [-5.62, 14.97, 8.82], [-8.2, 10.82, 9.06], [-10.54, 10.66, 9.02], [-5.43, 8.74, 9.07], [-1.33, 7.4, 10.43], [-5.63, 11.89, 10.48], [-8.16, 14.25, 10.46], [-0.47, 5.26, 10.56], [1.73, 5.68, 10.66], [-4.4, 10.01, 10.64], [2.05, 3.47, 10.73], [0.84, 7.84, 10.8], [-11.37, 9.43, 10.81], [-7.83, 12.04, 10.88], [3.92, 8.64, 12.19], [-4.78, 13.1, 12.27], [-2.33, 6.71, 12.27], [-8.44, 10.48, 12.43], [-7.64, 15.12, 12.51], [1.53, 2.16, 12.51], [-0.73, 2.48, 12.59], [2.33, 6.25, 12.75], [1.73, 8.5, 12.75], [-6.97, 12.97, 12.83], [-4.38, 9.58, 14.14], [2.19, 3.52, 14.22], [-0.86, 5.12, 14.22], [-11.23, 9.5, 14.3], [-1.73, 7.28, 14.38], [-7.84, 11.6, 14.38], [0.47, 7.7, 14.46], [5.12, 7.38, 14.54], [-6.58, 9.72, 14.54], [1.33, 5.54, 14.62], [-6.84, 12.87, 15.93], [1.33, 2.3, 16.01], [-4.05, 10.76, 16.01], [2.58, 6.62, 16.17], [-7.64, 8.64, 16.25], [-1.53, 4.32, 16.25], [-8.69, 10.66, 16.33], [-2.06, 6.52, 16.49], [-7.44, 14.98, 16.49], [0.73, 4.41, 16.57], [-7.44, 11.74, 17.88], [0.47, 7.56, 17.96], [-11.23, 9.91, 17.97], [-6.58, 9.58, 18.04], [-4.38, 10.0, 18.12], [1.73, 5.68, 18.12], [5.12, 7.79, 18.2], [-5.25, 12.16, 18.28], [-8.31, 13.77, 18.29], [-1.73, 7.7, 18.37], [0.86, 4.31, 19.67], [-7.84, 8.78, 19.75], [-8.43, 11.03, 19.75], [-5.38, 14.81, 19.94], [-10.7, 10.79, 20.0], [-7.63, 15.14, 19.99], [2.34, 6.81, 20.05], [-3.78, 10.57, 20.24], [-1.31, 4.18, 20.21], [-10.03, 8.63, 20.32], [1.76, 5.28, 21.62], [5.24, 7.82, 21.76], [-6.96, 9.45, 21.72], [-8.15, 13.82, 21.75], [-7.81, 11.63, 21.85], [-1.72, 7.3, 21.88], [-5.58, 12.02, 22.0], [2.11, 3.06, 22.01], [-0.46, 5.41, 22.01], [-4.76, 9.86, 22.15], [-0.76, 8.69, 23.34], [4.34, 6.64, 23.45], [2.1, 6.59, 23.3], [-0.36, 2.41, 23.5], [-4.52, 12.97, 23.68], [-7.65, 8.67, 23.69], [-5.73, 14.78, 23.78], [-8.19, 10.87, 23.9], [-10.47, 10.65, 23.88], [-5.39, 8.74, 24.04], [-1.32, 13.77, 6.83], [-3.74, 8.01, 6.8], [2.1, 9.47, 6.79], [-5.24, 5.14, 6.87], [1.32, 11.57, 7.03], [-4.81, 15.91, 7.05], [-2.68, 3.27, 7.18], [-1.01, 11.71, 7.12], [-3.49, 14.17, 7.0], [4.25, 9.83, 7.21], [-9.92, 8.55, 8.41], [-4.77, 6.61, 8.41], [-7.13, 6.4, 8.54], [-3.55, 10.91, 8.7], [-4.55, 12.93, 8.66], [1.5, 8.62, 8.73], [-2.56, 6.33, 8.82], [0.96, 10.82, 9.06], [-1.37, 10.66, 9.02], [3.74, 8.74, 9.07], [-4.38, 16.05, 10.43], [-2.57, 3.25, 10.48], [-5.1, 5.61, 10.46], [-3.53, 13.9, 10.56], [-7.44, 5.68, 10.66], [-1.35, 1.37, 10.64], [-1.0, 12.11, 10.73], [-8.33, 7.84, 10.8], [-2.21, 9.43, 10.81], [-4.77, 3.39, 10.88], [-5.25, 8.64, 12.19], [-1.73, 4.46, 12.27], [-5.38, 15.36, 12.27], [0.73, 10.48, 12.43], [-4.58, 6.48, 12.51], [-1.53, 10.8, 12.51], [-3.78, 11.13, 12.59], [-6.84, 6.25, 12.75], [-7.44, 8.5, 12.75], [-3.92, 4.33, 12.83], [-1.33, 0.94, 14.14], [-0.86, 12.16, 14.22], [-3.92, 13.77, 14.22], [-2.06, 9.5, 14.3], [-4.78, 15.92, 14.38], [1.33, 11.6, 14.38], [-8.69, 7.7, 14.46], [-4.05, 7.38, 14.54], [2.58, 9.72, 14.54], [-7.84, 5.54, 14.62], [-3.78, 4.23, 15.93], [-1.73, 10.94, 16.01], [-0.99, 2.12, 16.01], [-6.58, 6.62, 16.17], [1.53, 8.64, 16.25], [-4.58, 12.96, 16.25], [0.47, 10.66, 16.33], [-5.12, 15.17, 16.49], [-4.38, 6.34, 16.49], [-2.33, 13.05, 16.57], [-4.38, 3.1, 17.88], [-8.69, 7.56, 17.96], [-2.06, 9.91, 17.97], [2.58, 9.58, 18.04], [-1.33, 1.36, 18.12], [-7.44, 5.68, 18.12], [-4.05, 7.79, 18.2], [-2.19, 3.52, 18.28], [-5.25, 5.13, 18.29], [-4.78, 16.35, 18.37], [-2.21, 12.97, 19.67], [1.34, 8.79, 19.76], [0.73, 11.04, 19.76], [-2.32, 6.17, 19.92], [-1.52, 10.8, 19.98], [-4.58, 6.48, 19.98], [-6.83, 6.81, 20.05], [-0.74, 1.92, 20.23], [-4.38, 12.83, 20.23], [-0.86, 8.65, 20.3], [-7.43, 5.28, 21.61], [-3.93, 7.83, 21.73], [2.19, 9.48, 21.73], [-5.12, 5.19, 21.76], [1.35, 11.63, 21.86], [-4.78, 15.93, 21.95], [-2.56, 3.41, 21.98], [-0.99, 11.7, 22.0], [-3.53, 14.02, 22.06], [-1.68, 1.24, 22.18], [-9.89, 8.65, 23.37], [-4.79, 6.66, 23.45], [-7.06, 6.61, 23.31], [-3.5, 10.93, 23.69], [-1.44, 4.33, 23.6], [1.53, 8.65, 23.68], [-2.6, 6.25, 23.74], [0.96, 10.89, 23.94], [-1.29, 10.72, 23.9], [3.75, 8.73, 24.01], [-5.74, 15.76, 36.37], [-9.47, 9.04, 34.91], [-5.73, 15.76, 33.09], [-9.46, 9.04, 31.36], [-5.68, 15.77, 29.62], [-9.07, 9.33, 27.7], [-5.03, 15.72, 26.02], [-8.46, 6.16, 36.37], [-6.07, 8.08, 34.91], [-8.45, 6.16, 33.09], [-6.07, 8.08, 31.36], [-8.55, 6.22, 29.51], [-6.54, 7.42, 27.24], [-1.78, 13.99, 25.39], [-7.1, 10.96, 36.37], [-4.71, 12.88, 34.91], [-7.09, 10.96, 33.09], [-4.71, 12.88, 31.36], [-6.9, 11.04, 29.61], [-4.46, 12.89, 27.6], [-7.26, 11.47, 26.03], [-5.06, 5.2, 36.37], [-2.68, 7.12, 34.91], [-5.05, 5.2, 33.09], [-2.67, 7.12, 31.36], [-5.49, 4.85, 29.32], [-3.45, 6.97, 28.14], [-4.91, 3.98, 25.59], [-3.7, 10.0, 36.37], [-1.32, 11.92, 34.91], [-3.69, 10.0, 33.09], [-1.31, 11.92, 31.36], [-3.64, 10.01, 29.69], [-1.21, 11.32, 27.44], [-4.25, 9.77, 25.82], [-1.67, 4.24, 36.37], [0.72, 6.16, 34.91], [-1.66, 4.24, 33.09], [0.72, 6.16, 31.36], [-1.64, 4.27, 29.83], [1.2, 7.14, 27.12], [-1.62, 4.38, 26.82], [-0.31, 9.04, 36.37], [2.08, 10.96, 34.91], [-0.3, 9.04, 33.09], [2.08, 10.96, 31.36], [-0.27, 8.94, 29.56], [2.1, 10.76, 27.92], [-1.66, 7.57, 25.59], [1.73, 3.28, 36.37], [-8.11, 13.84, 34.91], [1.74, 3.28, 33.09], [-8.11, 13.84, 31.36], [2.0, 3.47, 29.62], [-7.71, 14.25, 27.53], [1.76, 4.08, 26.51], [3.09, 8.08, 36.37], [-0.64, 1.35, 34.91], [3.1, 8.08, 33.09], [-0.64, 1.36, 31.36], [3.11, 7.94, 29.74], [-0.02, 1.71, 27.93], [4.04, 8.6, 26.32]], "largest_force_eV_per_A": 0.064}, "notes_on_the_results": {"warnings": ["The joined cell has rearranged, moving an atom of Pb in Pb by 2.1 Å, and another search could end elsewhere.", "In the joined cell, through much of the slab of Pb, some distances between neighbours have changed by about 0.5 Å beyond any strain, so it may no longer have the structure that is named."]}, "run_times": ["structure search with the learned potential PET-MAD and D3 (263 atoms): 475 s on 16 vCPUs (Intel Xeon).", "r²SCAN+rVV10 potentials and edges of a bulk crystal in our DFT code (40 atoms): 9 s on 16 vCPUs (AMD EPYC).", "HSE06 band edges of a bulk crystal in our DFT code (40 atoms): 12 s on 60 vCPUs (AMD EPYC).", "r²SCAN+rVV10 relaxation of a slab in our DFT code, 5 runs (63 to 263 atoms): 29 to 3,391 s each on 16 vCPUs (AMD EPYC, Intel Xeon).", "r²SCAN+rVV10 single point of a slab in our DFT code, 2 runs (263 atoms): 321 to 428 s each on 60 vCPUs (AMD EPYC, Intel Xeon).", "r²SCAN+rVV10 single point of a slab in our DFT code, 3 runs (63 to 200 atoms): 24 to 230 s each on 16 vCPUs (AMD EPYC)."]}